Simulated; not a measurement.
{"property": "how strain changes a point defect's energies", "host": "α-quartz", "formula": "SiO2", "defect": "an interstitial H paired with an interstitial H", "symbol": "H_i–H_i", "method": "Plane-wave PAW DFT, in a supercell of 144 sites with one k-point away from Γ, Gaussian smearing of 0.01 eV and no symmetry, at 0 K and without vibrations, dispersion or spin–orbit coupling. Each charge starts from its own lowest site, structure and spin, which a search of many sites, rebonded shapes and random moves had found in r²SCAN and HSE06, without strain and with an older build. HSE06 relaxed the atoms to 0.005 eV/Å without strain, and to 0.01 at each strain of the series. DD-r²SCAN and r²SCAN each moved the atoms again, without strain. Each method has its own lattice and elastic constants, and its cutoff's middle is 510 eV in HSE06, 570 eV in DD-r²SCAN and 570 eV in r²SCAN. DD-r²SCAN is a dielectric-dependent global hybrid on r²SCAN, whose 41.7% of exact exchange is the inverse of r²SCAN's optical permittivity. G₀W₀ gives only the slope of the host's gap, on r²SCAN's orbitals and lattice and among 4×4×2 k-points, and warned that its gap or screening isn't converged. Each relaxed cell was searched for lower electronic states. A strained one starts from the unstrained structure and magnetic order, so another form may come lower under strain. Dipoles come from the stress less the perfect supercell's, averaged over the defect's own symmetry.", "known_error": "Against measurements, and as a share of their mean size, HSE06 missed the volumes of 12 dopants in Si, Ge, GaAs and diamond by 20% on average, the pressure shifts of 16 levels in Si, Ge, GaAs and InP by 19%, and the traceless dipoles of 6 defects in Si and diamond by 26%, with every clear sign right. Most of those levels' shifts are largely the band's own. No other host was checked, and so no oxide or nitride.", "definitions": "Strain and stress are positive in tension. The conventional cell's a lies along x and its b in the plane of x and y, and tensors are listed as xx, yy, zz, yz, xz and xy. The elastic dipole is minus the formation energy's slope in the strain, with the atoms' chemical potentials fixed. The relaxation volume is that energy's slope in the pressure, where 1 Å³ is 6.24 meV/GPa. It's the crystal's change of volume at a fixed number of sites. An atom's listed neighbours are only its nearest, and may leave out bonds that are over about a tenth longer. Under biaxial strain the crystal is a film on the named plane with a free face, and under uniaxial stress a bar along the named direction with free sides, both by linear elasticity. Slopes are for the printed orientation under each equivalent plane or direction. The series takes at each sign the one that lowers the energy most, as if the defect could turn. The values hold only for the printed form and its copies under the host's symmetry. Any form on an unlike site or along an unlike bond wasn't strained, though it can lie close in energy and have slopes of the other sign.", "notes": ["In this host relaxation volumes, and the slopes that follow from them, can depend on the supercell's size. In r²SCAN a larger supercell changed 5 of 14 tested states' relaxation volumes in this host by 12 to 26%.", "By the search it can also take the charge -2 and +2, at which it wasn't strained."], "host_crystal": {"space_group": "P3_221", "a_b_c_Å": {"HSE06": [4.982, 4.982, 5.467], "DD-r²SCAN": [4.904, 4.904, 5.392], "r²SCAN": [4.919, 4.919, 5.416]}, "volume_per_atom_Å3": {"HSE06": 13.06, "DD-r²SCAN": 12.48, "r²SCAN": 12.61}, "bulk_modulus_GPa": {"HSE06": 32, "DD-r²SCAN": 36, "r²SCAN": 38}, "elastic_constants_in_HSE06_GPa": {"C11": 87, "C12": -3, "C13": 7, "C14": 20, "C24": -20, "C33": 94, "C44": 55, "C56": 20, "C66": 45}, "band_gap_eV": {"HSE06": 7.7, "DD-r²SCAN": 10.63, "r²SCAN": 6.61}, "gap_under_pressure_meV_per_GPa": {"HSE06": 105.0, "DD-r²SCAN": 129.0, "r²SCAN": 93.1, "G₀W₀": 77.2}}, "states": [{"charge": 0, "net_spin_μB": 0, "structure_in_HSE06": {"point_group_within_0.1_Å": "2", "in_words": "One H lies between the sites, with 1 H at 0.73 Å, 2 O at 2.25 Å and 1 O at 2.64 Å. One H lies between the sites, with 1 H at 0.73 Å, 2 O at 2.20 Å, 2 O at 2.46 Å, 2 Si at 2.51 Å and 1 O at 2.75 Å.", "nearest_atoms_Å": ["H -0.18 0.26 0.06", "H 0.18 -0.38 0.06", "O -1.43 1.07 1.75", "O -0.90 -2.29 0.15", "O 2.38 -0.39 -0.02", "O -0.26 1.75 -1.62", "O -1.00 -0.78 -2.06", "Si -1.85 -1.49 -0.89", "O 1.12 0.44 2.18", "Si 2.17 0.83 1.01"]}, "Bader_charges_and_volumes_in_HSE06": "H -0.02 e and 4.7 Å³; H +0.02 e and 5.1 Å³; the perfect host's O -1.68 e and 18.2 Å³; the perfect host's Si +3.35 e and 2.7 Å³", "elastic_dipole_eV": {"HSE06": [2.8, 3.3, 3.0, 1.0, 1.8, -0.4], "DD-r²SCAN": [3.4, 4.0, 3.4, 1.0, 1.7, -0.5], "r²SCAN": [3.6, 4.1, 3.5, 0.8, 1.4, -0.4]}, "relaxation_volume_Å3": {"HSE06": 15.3, "DD-r²SCAN": 16.1, "r²SCAN": 15.8}, "slopes_of_the_formation_energy": {"meV_per_%_of_biaxial_strain": {"(0 0 1)": {"HSE06": -57, "DD-r²SCAN": -69, "r²SCAN": -69}}, "meV_per_%_of_strain_under_uniaxial_stress": {"[1 0 0], [1 1 0]": {"HSE06": -21, "DD-r²SCAN": -22, "r²SCAN": -23}, "[0 1 0]": {"HSE06": -40, "DD-r²SCAN": -43, "r²SCAN": -40}}}}], "agreement_of_the_methods": "Each of the defect's volumes and slopes has 3 methods. Of the 4 that aren't close to zero, they agree on every sign, and their range is a median 9% of the largest size.", "series_in_HSE06": {"hydrostatic_pressure": {"volume_change_%": [-1.5, 0.0, 1.5], "pressure_GPa": [0.52, 0.0, -0.45], "band_gap_eV": [7.754, 7.702, 7.649], "charge_0": {"change_in_formation_energy_meV": [48, 0, -43], "mean_distance_from_H_to_its_1_nearest_H_Å": [0.734, 0.735, 0.735]}}, "biaxial_strain_on_(0 0 1)": {"strain_%": [-2.0, -1.0, 0.0, 1.0, 2.0], "stress_GPa": [-1.82, -0.88, 0.0, 0.78, 1.53], "volume_change_per_unit_strain": 1.85, "band_gap_eV": [7.834, 7.768, 7.702, 7.633, 7.55], "charge_0": {"change_in_formation_energy_meV": [129, 61, 0, -52, -94], "mean_distance_from_H_to_its_1_nearest_H_Å": [0.733, 0.734, 0.735, 0.735, 0.736]}}, "uniaxial_stress_along_[1 0 0]_unless_another_is_named": {"strain_%": [-1.0, 0.0, 1.0], "stress_GPa": [-0.8, 0.0, 0.8], "volume_change_per_unit_strain": 0.89, "band_gap_eV": [7.733, 7.702, 7.657], "charge_0": {"direction": ["[1 0 0]", null, "[0 1 0]"], "change_in_formation_energy_meV": [23, 0, -39], "mean_distance_from_H_to_its_1_nearest_H_Å": [0.735, 0.735, 0.736]}}}, "run_times": ["HSE06 relaxation and search for lower states of the perfect supercell, in the DFT code (144 atoms): 24 s on one H200.", "HSE06 relaxation and search for lower states, in the DFT code (146 atoms): 35 s on one H100.", "HSE06 relaxations and searches for lower states under strain of the perfect supercell, in the DFT code (144 atoms): 37 s on one H100.", "HSE06 relaxations and searches for lower states under strain of the perfect supercell, in the DFT code, 3 runs (144 atoms): 38 to 68 s each on one H200.", "HSE06 relaxations and searches for lower states under strain, in the DFT code (146 atoms): 127 s on one H200.", "DD-r²SCAN relaxation and search for lower states of the perfect supercell, in the DFT code (144 atoms): 47 s on one H200.", "DD-r²SCAN relaxation and search for lower states, in the DFT code (146 atoms): 53 s on one H200.", "r²SCAN relaxation and search for lower states of the perfect supercell, in the DFT code (144 atoms): 97 s on 8 vCPUs (AMD EPYC).", "r²SCAN relaxation and search for lower states, in the DFT code (146 atoms): 116 s on 8 vCPUs (AMD EPYC)."]}